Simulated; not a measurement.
{"series": "Selective deposition: HfCl₄ [hafnium tetrachloride] on a layer of PhNMe₂ [N,N-dimethylaniline] on each surface", "what_changes": "the surface", "about": "These values are gathered from the members' own records, and the series may have further members that aren't given here. A pair of members is compared in the methods that have both. The methods disagree on it if two put it in opposite orders, each by more than any stated margin, and it's otherwise too close to tell if one is within that margin. Signs are counted likewise. A percentage is null where the mean size is within the margin. Agreement between methods doesn't show that they're right.", "quantities": [{"quantity": "the whole precursor's adsorption energy on the full layer, in eV", "methods_and_checks": ["Plane-wave PAW DFT on slabs in the DFT code. Learned potentials proposed the structures, r²SCAN+rVV10 converged them, and any other method is a single point on those. Energies have no zero-point terms. Each member has the fastest of its searched reactions, by transition-state theory at 250 °C and 10 Pa, so the sort can change along the series. A product can fall back until its by-product leaves, or until a further step uses it up, which is assumed to take a second. An H atom that splits off an arriving molecule on a metal is assumed not to return. The layer is one packing in a small periodic cell, on an ideal slab, and a missing molecule repeats in every cell. A real layer has a range of gaps, and boundaries and dirt, and can spread aside to make room. A co-reactant can also change it, as by hydrolysing a silane's remaining ligands. So these numbers don't say whether a real film grows. No barrier in a layer has been checked against a measurement. Forty cases on layers were searched again, from another seed and with twice the effort. In r²SCAN+rVV10, 76 bound states moved by 0.06 eV on average (5% of the binding), and three were lower by 0.2 to 0.9 eV. 126 reactions' tops moved by 0.15 eV (13% of their mean distance from the gas's level): 12 were lower by 0.2 to 1.3 eV, and 14 higher by 0.2 to 1.0. So the fastest rate at 250 °C moved over a hundredfold on 17 of 75 faces. Both searches share their potentials and their rules for sites, and can miss the same path. These are calculated steps on ideal slabs, and no forecast of whether or where a film grows, even where the methods agree. A rule that we built on such steps called 22 of 50 published cases of selective deposition rightly (44%), where always saying “no selectivity” gets 25."], "members": [{"member": "bare Ru(0001)", "r²SCAN+rVV10": -0.7, "rev-vdW-DF2": -0.51, "optB88-vdW": -0.69}, {"member": "bare W(110)", "r²SCAN+rVV10": -1.16, "rev-vdW-DF2": -0.86, "optB88-vdW": -0.98}], "agreement": {"margin": 0.1, "all methods": {"on_each_member's_sign": {"agree": 2, "disagree": 0}, "on_each_pair's_order": {"agree": 1, "disagree": 0}}, "rev-vdW-DF2 against r²SCAN+rVV10": {"on_each_member's_sign": {"agree": 2, "disagree": 0}, "on_each_pair's_order": {"agree": 1, "disagree": 0}, "mean_difference": 0.245, "mean_absolute_difference_as_percent_of_the_mean_size": 26.3, "mean_absolute_difference_in_changes_between_members_as_percent_of_their_mean_size": 23.9}, "optB88-vdW against r²SCAN+rVV10": {"on_each_member's_sign": {"agree": 2, "disagree": 0}, "on_each_pair's_order": {"agree": 1, "disagree": 0}, "mean_difference": 0.095, "mean_absolute_difference_as_percent_of_the_mean_size": 10.2, "mean_absolute_difference_in_changes_between_members_as_percent_of_their_mean_size": 37.0}}}, {"quantity": "the energy of the fastest reaction's top on the full layer, from the reactants, in eV", "methods_and_checks": ["Plane-wave PAW DFT on slabs in the DFT code. Learned potentials proposed the structures, r²SCAN+rVV10 converged them, and any other method is a single point on those. Energies have no zero-point terms. Each member has the fastest of its searched reactions, by transition-state theory at 250 °C and 10 Pa, so the sort can change along the series. A product can fall back until its by-product leaves, or until a further step uses it up, which is assumed to take a second. An H atom that splits off an arriving molecule on a metal is assumed not to return. The layer is one packing in a small periodic cell, on an ideal slab, and a missing molecule repeats in every cell. A real layer has a range of gaps, and boundaries and dirt, and can spread aside to make room. A co-reactant can also change it, as by hydrolysing a silane's remaining ligands. So these numbers don't say whether a real film grows. No barrier in a layer has been checked against a measurement. Forty cases on layers were searched again, from another seed and with twice the effort. In r²SCAN+rVV10, 76 bound states moved by 0.06 eV on average (5% of the binding), and three were lower by 0.2 to 0.9 eV. 126 reactions' tops moved by 0.15 eV (13% of their mean distance from the gas's level): 12 were lower by 0.2 to 1.3 eV, and 14 higher by 0.2 to 1.0. So the fastest rate at 250 °C moved over a hundredfold on 17 of 75 faces. Both searches share their potentials and their rules for sites, and can miss the same path. These are calculated steps on ideal slabs, and no forecast of whether or where a film grows, even where the methods agree. A rule that we built on such steps called 22 of 50 published cases of selective deposition rightly (44%), where always saying “no selectivity” gets 25."], "members": [{"member": "bare Ru(0001)", "note": "HfCl₄ → HfCl₃* + Cl*. Its top is a constrained structure, and no saddle. Somewhere on its path inhibitors have moved across the face, with no barrier calculated for that.", "r²SCAN+rVV10": 0.88, "rev-vdW-DF2": 1.03, "optB88-vdW": 0.62}, {"member": "bare W(110)", "note": "HfCl₄ → HfCl₃* + Cl*.", "r²SCAN+rVV10": -0.94, "rev-vdW-DF2": -0.68, "optB88-vdW": -0.79}], "agreement": {"margin": 0.1, "all methods": {"on_each_member's_sign": {"agree": 2, "disagree": 0}, "on_each_pair's_order": {"agree": 1, "disagree": 0}}, "rev-vdW-DF2 against r²SCAN+rVV10": {"on_each_member's_sign": {"agree": 2, "disagree": 0}, "on_each_pair's_order": {"agree": 1, "disagree": 0}, "mean_difference": 0.205, "mean_absolute_difference_as_percent_of_the_mean_size": 22.5, "mean_absolute_difference_in_changes_between_members_as_percent_of_their_mean_size": 6.0}, "optB88-vdW against r²SCAN+rVV10": {"on_each_member's_sign": {"agree": 2, "disagree": 0}, "on_each_pair's_order": {"agree": 1, "disagree": 0}, "mean_difference": -0.055, "mean_absolute_difference_as_percent_of_the_mean_size": 22.5, "mean_absolute_difference_in_changes_between_members_as_percent_of_their_mean_size": 22.5}}}, {"quantity": "the whole precursor's adsorption energy on the layer with one molecule missing, in eV", "methods_and_checks": ["Plane-wave PAW DFT on slabs in the DFT code. Learned potentials proposed the structures, r²SCAN+rVV10 converged them, and any other method is a single point on those. Energies have no zero-point terms. Each member has the fastest of its searched reactions, by transition-state theory at 250 °C and 10 Pa, so the sort can change along the series. A product can fall back until its by-product leaves, or until a further step uses it up, which is assumed to take a second. An H atom that splits off an arriving molecule on a metal is assumed not to return. The layer is one packing in a small periodic cell, on an ideal slab, and a missing molecule repeats in every cell. A real layer has a range of gaps, and boundaries and dirt, and can spread aside to make room. A co-reactant can also change it, as by hydrolysing a silane's remaining ligands. So these numbers don't say whether a real film grows. No barrier in a layer has been checked against a measurement. Forty cases on layers were searched again, from another seed and with twice the effort. In r²SCAN+rVV10, 76 bound states moved by 0.06 eV on average (5% of the binding), and three were lower by 0.2 to 0.9 eV. 126 reactions' tops moved by 0.15 eV (13% of their mean distance from the gas's level): 12 were lower by 0.2 to 1.3 eV, and 14 higher by 0.2 to 1.0. So the fastest rate at 250 °C moved over a hundredfold on 17 of 75 faces. Both searches share their potentials and their rules for sites, and can miss the same path. These are calculated steps on ideal slabs, and no forecast of whether or where a film grows, even where the methods agree. A rule that we built on such steps called 22 of 50 published cases of selective deposition rightly (44%), where always saying “no selectivity” gets 25."], "members": [{"member": "bare Ru(0001)", "r²SCAN+rVV10": -3.31, "rev-vdW-DF2": -2.79, "optB88-vdW": -2.83}, {"member": "bare W(110)", "r²SCAN+rVV10": -3.53, "rev-vdW-DF2": -3.16, "optB88-vdW": -3.23}], "agreement": {"margin": 0.1, "all methods": {"on_each_member's_sign": {"agree": 2, "disagree": 0}, "on_each_pair's_order": {"agree": 1, "disagree": 0}}, "rev-vdW-DF2 against r²SCAN+rVV10": {"on_each_member's_sign": {"agree": 2, "disagree": 0}, "on_each_pair's_order": {"agree": 1, "disagree": 0}, "mean_difference": 0.445, "mean_absolute_difference_as_percent_of_the_mean_size": 13.0, "mean_absolute_difference_in_changes_between_members_as_percent_of_their_mean_size": 68.2}, "optB88-vdW against r²SCAN+rVV10": {"on_each_member's_sign": {"agree": 2, "disagree": 0}, "on_each_pair's_order": {"agree": 1, "disagree": 0}, "mean_difference": 0.39, "mean_absolute_difference_as_percent_of_the_mean_size": 11.4, "mean_absolute_difference_in_changes_between_members_as_percent_of_their_mean_size": 81.8}}}, {"quantity": "the energy of the fastest reaction's top on the layer with one molecule missing, from the reactants, in eV", "methods_and_checks": ["Plane-wave PAW DFT on slabs in the DFT code. Learned potentials proposed the structures, r²SCAN+rVV10 converged them, and any other method is a single point on those. Energies have no zero-point terms. Each member has the fastest of its searched reactions, by transition-state theory at 250 °C and 10 Pa, so the sort can change along the series. A product can fall back until its by-product leaves, or until a further step uses it up, which is assumed to take a second. An H atom that splits off an arriving molecule on a metal is assumed not to return. The layer is one packing in a small periodic cell, on an ideal slab, and a missing molecule repeats in every cell. A real layer has a range of gaps, and boundaries and dirt, and can spread aside to make room. A co-reactant can also change it, as by hydrolysing a silane's remaining ligands. So these numbers don't say whether a real film grows. No barrier in a layer has been checked against a measurement. Forty cases on layers were searched again, from another seed and with twice the effort. In r²SCAN+rVV10, 76 bound states moved by 0.06 eV on average (5% of the binding), and three were lower by 0.2 to 0.9 eV. 126 reactions' tops moved by 0.15 eV (13% of their mean distance from the gas's level): 12 were lower by 0.2 to 1.3 eV, and 14 higher by 0.2 to 1.0. So the fastest rate at 250 °C moved over a hundredfold on 17 of 75 faces. Both searches share their potentials and their rules for sites, and can miss the same path. These are calculated steps on ideal slabs, and no forecast of whether or where a film grows, even where the methods agree. A rule that we built on such steps called 22 of 50 published cases of selective deposition rightly (44%), where always saying “no selectivity” gets 25."], "members": [{"member": "bare Ru(0001)", "note": "HfCl₄ → HfCl₃* + Cl*. Its top is a constrained structure, and no saddle.", "r²SCAN+rVV10": -3.25, "rev-vdW-DF2": -2.74, "optB88-vdW": -2.74}, {"member": "bare W(110)", "note": "HfCl₄ → HfCl₃* + Cl*. Its top is a constrained structure, and no saddle.", "r²SCAN+rVV10": -3.28, "rev-vdW-DF2": -2.92, "optB88-vdW": -2.93}], "agreement": {"margin": 0.1, "all methods": {"on_each_member's_sign": {"agree": 2, "disagree": 0}, "on_each_pair's_order": {"agree": 0, "disagree": 0, "too_close_to_tell": 1}}, "rev-vdW-DF2 against r²SCAN+rVV10": {"on_each_member's_sign": {"agree": 2, "disagree": 0}, "on_each_pair's_order": {"agree": 0, "disagree": 0, "too_close_to_tell": 1}, "mean_difference": 0.435, "mean_absolute_difference_as_percent_of_the_mean_size": 13.3, "mean_absolute_difference_in_changes_between_members_as_percent_of_their_mean_size": null}, "optB88-vdW against r²SCAN+rVV10": {"on_each_member's_sign": {"agree": 2, "disagree": 0}, "on_each_pair's_order": {"agree": 0, "disagree": 0, "too_close_to_tell": 1}, "mean_difference": 0.43, "mean_absolute_difference_as_percent_of_the_mean_size": 13.2, "mean_absolute_difference_in_changes_between_members_as_percent_of_their_mean_size": null}}}]}